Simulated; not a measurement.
{"reaction": "MoF5 + TiCl4 → MoClF4 + TiCl3F", "what": "Exchange of ligands in the gas: F on Mo changes places with Cl on the Ti of TiCl4.", "about": "One reaction of two uncharged molecules in the gas. The first is a precursor for atomic layer or chemical vapour deposition, a fragment of one or the product of its earlier exchanges, and the other a co-reactant, etchant, by-product or radical that it may meet. Such reactions run where doses overlap, and are only analogues of those on a surface. The reaction was listed by rule, so the same pair may react faster in another way, and its molecules may never have been made. Each is taken as a monomer, though some, such as BH3 and many of Al's, dimerise. Formulas show which atoms are joined, and no multiple bonds.", "method": {"program": "PySCF 2.15.1, in Gaussian basis sets with density fitting. Elements beyond Kr have scalar-relativistic core potentials, and lighter ones no relativity.", "search": "The learned potential OrbMol-v2 searched each molecule's shapes, conformers and spins. It sought the path from random guesses with the bonds half made, and by drawing the free molecules together, and followed each saddle down on both sides. Isomers of one complex are taken to interconvert freely.", "structures": "The lowest few forms of each molecule and the lowest path's saddles were relaxed in ωB97X-D3(BJ), in def2-TZVP with def2-SVP on C and H. So were that path's intermediates, and the reactants' complex and the deepest one where the potential binds them by over 34 kJ/mol, in one whole spin. That functional also gave the harmonic vibrations (by finite differences), the dipoles, the Mayer bond orders and the Hirshfeld charges, whose free atoms are spherical, spin-restricted Hartree–Fock ones. A structure that is marked as repeated is ωB97X-V's instead, as are its vibrations.", "energies": "Single points on those structures in def2-TZVPD, with no counterpoise correction. ωB97M-V is the main method, and each molecule has the spin that is lowest in it. Open shells are unrestricted, and so is a singlet saddle, pair's complex or molecule with a partly filled d shell, where ωB97X-D3(BJ) finds that lower. Those states were tested for stability only in that functional, from which the others start. The d⁰ molecules of Cr, Ru and Os were tested too, unless a doubt says otherwise, but are taken as open shells only where all four functionals prefer that by 8 kJ/mol or more, since exact exchange favours it. Other singlet molecules are restricted and untested. r²SCAN has no exact exchange, and usually puts barriers too low. Spin–orbit coupling is left out, but for the levels of free O, OH and halogen atoms, which are from separate first-order PBE0 runs in our DFT code.", "CCSD(T)": "On restricted Hartree–Fock orbitals with a frozen core, in def2-TZVPP, plus MP2's change on going to def2-QZVPP. It isn't extrapolated to a complete basis. Transition metals' outer s and p shells, and the d shells of Ga to Br and In to I, are correlated in these valence bases with no counterpoise correction, which overbinds their saddles and complexes (by up to 26 kJ/mol, or 39%, in a few tests in MP2).", "thermal_terms": "Ideal gases at 1 bar, of rigid rotors with unscaled harmonic vibrations, each in one conformer. The entropy of modes under about 100 cm⁻¹ is damped by Grimme's formula. All the methods share these terms.", "rates": "Transition-state theory from the free reactants over each saddle, with Eckart's tunnelling. That is in series with their meeting, as hard spheres 5 Å across, and with the products' parting, by detailed balance with such a meeting (or for a single product, with its falling apart at kT/h). They're forward rates, in the limit of high pressure, with any complex in a steady state. An error of 10 kJ/mol changes one eightfold at 300 °C. The shared entropies' error can be tenfold too, and isn't in the spread."}, "known_errors": ["Against measurements on small molecules, ωB97M-V missed three of our five marks. Its reaction enthalpies are off by 7 kJ/mol on average (8%) in 27 cases with no transition metal, which passed, and by 20 (24%) in 14 with one, which missed. Its 16 rates of abstraction are off threefold on average, which passed. Its 12 other rates are off twentyfold, and their changes between like cases by 106%, which missed. The worst are its only two of transition metals: Ti(NMe2)4 with NH3 is ten million times too slow, for no known reason, and Fe(CO)4 with H2, which changes spin, 20,000 times too fast. Its 20 activation energies are off by 7 kJ/mol (42%), which missed. In that order CCSD(T), which lacks that Ti case, is off by 6%, 16%, elevenfold, eightfold and 21%. Four more cases have no calculated rate. Nearly all the rates are of silanes and germanes, and none is of Mo, W, Ru, Rh or Ir, nor of an exchange between centres, a silylation, an addition to an oxo or a transfer of O.", "In 47 random cases with a rate, most of them small, a separate search from other random starts gave one over ten times higher in 1 (2%), by 300,000 times, and over ten times lower in 2.", "DFT refines only the potential's lowest saddle for a stage, unless that fails. "], "molecules": {"MoF5": {"spin": "doublet", "reacting_bonds": ["Mo–F 1.81 Å, order 0.96"], "charges_e": ["Mo +1.08"], "dipole_D": 0.73, "symmetry_number": 2}, "TiCl4": {"spin": "singlet", "reacting_bonds": ["Ti–Cl 2.16 Å, order 1.20"], "dipole_D": 0.0, "symmetry_number": 12}, "MoClF4": {"spin": "doublet", "reacting_bonds": ["Mo–Cl 2.21 Å, order 1.17"], "charges_e": ["Mo +0.98"], "dipole_D": 0.1, "symmetry_number": 2}, "TiCl3F": {"spin": "singlet", "reacting_bonds": ["Ti–F 1.73 Å, order 1.03"], "dipole_D": 0.19, "symmetry_number": 3}}, "reaction_enthalpy_at_298_K_kJ_mol": {"ωB97M-V": -27.6, "PW6B95-D3(BJ)": -27.5, "PBE0-D3(BJ)": -27.7, "r²SCAN-D4": -28.1, "CCSD(T)": -23.5, "range": "4.6 kJ/mol, 17% of their mean size", "signs": "agree"}, "of_which_zero_point_kJ_mol": 1.3, "reaction_entropy_at_298_K_J_mol_K": 5.4, "ωB97M-V_reaction_free_energy_at_1_bar_kJ_mol": {"100 °C": -30.0, "200 °C": -31.1, "300 °C": -32.3, "400 °C": -33.6}, "paths": [{"whole_spin": "doublet", "tries": 64, "path": "The lowest found. A lower one may exist.", "stages": [{"no_barrier": "On the potential the free reactants can fall together into the products' complex with no barrier. ωB97X-D3(BJ) single points at 22 places on that approach, from +6 to -83 kJ/mol over those molecules in their lowest spins, show none over 4 kJ/mol, though one between two of them wouldn't show, and that functional and basis tend to bind more than ωB97M-V does."}], "lowest_complexes_found": [{"what": "a partly reacted form", "enthalpy_over_the_free_reactants_at_298_K_kJ_mol": {"ωB97M-V": -58.6, "PW6B95-D3(BJ)": -58.8, "PBE0-D3(BJ)": -52.8, "r²SCAN-D4": -59.0, "range": "6.2 kJ/mol, 11% of their mean size", "signs": "agree"}, "entropy_at_298_K_J_mol_K": -170.6, "parting": ["Mo–F 2.02 Å, order 0.42", "Ti–Cl 2.41 Å, order 0.62"], "forming": ["Mo–Cl 2.48 Å, order 0.62", "Ti–F 2.04 Å, order 0.35"], "charge_on_the_first_reactants_atoms_e": -0.03, "spin_on_them": 0.97}]}], "rates": {"no_saddle": "The methods enter only by the reaction's free energy, so their agreement says nothing of the rate's error.", "°C": [100, 200, 300, 400], "log10_rate_constant_cm3_per_molecule_and_s": {"hard spheres": [-9.6, -9.6, -9.6, -9.5]}, "ωB97M-V_log10_chance_per_collision": [0.0, 0.0, 0.0, 0.0], "ωB97M-V_limited_at_300_°C_by": "the reactants' meeting, so this is only a ceiling, and the need to line up can make the real rate far lower"}, "run_times": ["search over shapes, conformers and spins, with the learned potential OrbMol-v2, 4 runs (5 to 6 atoms): 16 to 21 s each on 4 vCPUs (AMD EPYC, Intel Xeon).", "ωB97X-D3(BJ) relaxations and vibrations, and single points in four functionals, in PySCF, 2 runs (6 atoms): 1,001 to 1,111 s each on 16 vCPUs (AMD EPYC).", "ωB97X-D3(BJ) relaxations and vibrations, and single points in four functionals, in PySCF, 2 runs (5 atoms): 141 to 186 s each on 8 vCPUs (AMD EPYC).", "search for a reaction's path, with the learned potential OrbMol-v2 (11 atoms): 248 s on 16 vCPUs (AMD EPYC).", "ωB97X-D3(BJ) single points along a path, in PySCF (11 atoms): 5,846 s on 16 vCPUs (AMD EPYC).", "ωB97X-D3(BJ) relaxation of a complex, its vibrations, and single points in four functionals, in PySCF, 2 runs (11 atoms): 4,727 to 6,795 s each on 16 vCPUs (AMD EPYC, Intel Xeon).", "ωB97X-V relaxation of a complex, its vibrations, and single points in four functionals, in PySCF (11 atoms): 5,244 s on 32 vCPUs (AMD EPYC).", "CCSD(T) in a triple-zeta basis, and MP2 in that and a quadruple-zeta one, in PySCF, 2 runs (6 atoms): 2,397 to 2,412 s each on 16 vCPUs (AMD EPYC).", "CCSD(T) in a triple-zeta basis, and MP2 in that and a quadruple-zeta one, in PySCF, 2 runs (5 atoms): 345 to 423 s each on 8 vCPUs (AMD EPYC)."]}